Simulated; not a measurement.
{"material": "P-6m2 MoP(10-11) on Fm-3m TmN(100)", "family": "metals on semiconductors and insulators", "design": {"substrate": "TmN", "film": "MoP", "fit": 1}, "method": "One abrupt interface between two stoichiometric slabs in vacuum, at 0 K, with the film strained to the substrate. Indices are on the axes of each space group's standard setting. Each crystal was relaxed beforehand in r²SCAN+rVV10 in VASP. The learned potential PET-MAD ranked its faces and endings, and with D3 chose the arrangement, and but for magnetic metals and some other magnets set the film's thinning and inner displacements and each slab's far face, which DFT holds as they are. r²SCAN+rVV10 in our DFT code (PAW, 480 eV, dipole correction) relaxed up to 6 Å on each side of the interface, and the same atoms of each slab alone, for up to three pairs of endings. The values are those of the pair with the highest work of separation less the cost of its two cuts, which is the potential's less what the bare slabs gain in DFT. Band edges are those of the unstrained bulk crystals in HSE06, plus any spin–orbit shift from r²SCAN in VASP, lined up by the atoms' potentials in each slab's middle, and followed to the interface along any field there.", "check_against_measurements": {"summary": "The barriers were compared with published measurements on 249 pairs, whatever face was measured and with a pair's two barriers related by its measured gap, and were 0.45 eV off for electrons and 0.53 for holes (root mean square), with the largest misses on wide gaps. Their differences between two substrates under one metal beat predicting none, though for electrons only narrowly without the gaps of over 5 eV, but those between two metals on one substrate didn't: they were 0.44 eV off against 0.38, though 70% of those measured at 0.2 eV or more had the right sign. The works were compared with those of 62 pairs, mostly from liquid drops on ceramics or glass and then raised by 28% (the median by which the solid metals' calculated surface energies exceed their liquids' measured surface tensions), and were 0.76 J/m² too high on average, most of all on nitrides, SiC and diamond, and their differences were worse than predicting none (1.04 against 0.54 J/m²). The dipole is unchecked. Where two metals' barriers were calculated to differ by 0.65 eV or more, the measured difference was typically a third of that, so a ranking of metals is the calculation's, and may not hold in real contacts. The 25 electron barriers that were calculated at 0.6 eV or less, with 1.5 eV or more for holes, were 0.5 eV too low on average. About a fifth of the library was added after this comparison: most of its magnets, ordered alloys and semimetals, every crystal of over 24 atoms, and those with Pr, Nd or a noble gas. Eleven electron barriers with those metals, seven of them Cr's, were then 0.77 eV off, or 0.43 without Cr on BN, which was 2.2 eV too low. Three more were stopped unfinished.", "properties": {"electron barrier": {"bar": "missed, with an error in a change of substrate of 0.63 eV, against a bar of 0.40 and 1.31 for predicting no change", "least_change_taken_as_resolved": "0.65 eV"}, "hole barrier": {"bar": "missed, with an error in a change of substrate of 0.80 eV, against a bar of 0.40 and 1.71 for predicting no change", "least_change_taken_as_resolved": "0.8 eV"}}, "failed": {"a barrier's change between two metals on one substrate": "an error of 0.44 eV, against a bar of 0.40 and 0.38 for predicting no change", "work of separation": "an error in a change of 1.04 J/m², against a bar of 0.45 and 0.54 for predicting no change"}}, "known_limit": "Against measurements of liquid metals on crystals with a gap, this method's works of separation did worse than predicting no change. They are those of ideal, clean faces, and can be many times the measured ones, above all on diamond, SiC and nitrides. Where our DFT code holds a lanthanide's 4f shell in the core, it uses pslibrary's PAW files with an added f projector. That projector was set by agreement with VASP, so a repeat in VASP isn't wholly independent.", "warnings": ["The 4f electrons of Tm are held in the core, as for a trivalent atom, by pslibrary's PAW files with an added f projector that was set by agreement with VASP.", "Nothing tests how far the two crystals would react in time, or whether this interface could be grown. Other faces, endings or oxygen contents can give very different values."], "caution": "Some of these results are doubtful; see the notes after them.", "substrate": {"formula": "TmN", "space_group": "Fm-3m", "lattice_lengths_A": [4.776, 4.776, 4.776], "face": "(100)", "cells_in_the_ending": 1, "outer_planes_before_relaxing": "TmN, TmN at 2.4 Å", "on_the_relaxed_bare_face": "each element's outermost atom lies at a depth of 0.0 Å for Tm and 0.0 Å for N", "hse06_gap_eV": 0.94, "r2scan_rvv10_gap_without_spin_orbit_coupling_eV": 0.48, "spin_orbit_coupling_included": true, "bare_ionisation_energy_eV": 3.99, "bare_electron_affinity_eV": 3.06}, "film": {"formula": "MoP", "space_group": "P-6m2", "lattice_lengths_A": [3.229, 3.229, 3.18], "face": "(10-11)", "cells_in_the_ending": 1, "outer_planes_before_relaxing": "Mo, P at 0.4 Å, Mo at 2.1 Å, P at 2.5 Å", "on_the_relaxed_bare_face": "each element's outermost atom lies at a depth of 0.0 Å for Mo and 0.1 Å for P", "note": "The lattice lengths are the unstrained crystal's, and the bare levels the strained film's.", "bare_work_function_eV": 4.21}, "fit": "4 cells of MoP(10-11) on 5 of TmN(100), with [1-210] along [011], in 57.0 Å² and 148 atoms; the film is strained by +4.6% and −0.3% in the plane and −0.8% along its normal", "values": {"electron_barrier_eV": -0.02, "hole_barrier_eV": 0.95, "work_of_separation_J_per_m2": 1.67, "shortest_distance_across_A": 2.15, "interface_dipole_eV": 1.17}, "standard_errors": {"electron_barrier_eV": 0.2, "hole_barrier_eV": 0.2, "interface_dipole_eV": 0.2}, "definitions": {"electron_barrier_eV": "The substrate's conduction edge less the Fermi level.", "hole_barrier_eV": "The Fermi level less the substrate's valence edge.", "work_of_separation_J_per_m2": "The energy to part the interface into two relaxed slabs, with the film still strained.", "shortest_distance_across_A": "The shortest distance between an atom of the substrate and one of the film.", "interface_dipole_eV": "How far joining raises the film's levels against the substrate's, from where a common vacuum level puts them.", "standard_errors": "Rough allowances for tied endings, a field in a slab, charge in r²SCAN's bands or a semimetal's gap on the k-mesh. They aren't statistical, and leave out the method's own error."}, "search": ["the learned potential PET-MAD, with D3's dispersion, relaxed 32 placings, and has a work of separation of 1.75 J/m² for this one", "TmN ends, before relaxing and in one cell of its face, in TmN, TmN at 2.4 Å", "MoP ends, before relaxing and in one cell of its face, in Mo, P at 0.4 Å, Mo at 2.1 Å, P at 2.5 Å", "the potential has no spin, and was given Y in place of Tm"], "other_endings": [], "bonding": "shortest distance across 2.15 Å (Mo–N, the film's atom first); contacts within 1.17 times their covalent radii and 0.7 Å of both atoms' shortest: Mo–N 5.3 per nm² at 2.15–2.52 Å, P–Tm 7.0 per nm² at 2.76–2.99 Å, Mo–Tm 5.3 per nm² at 2.90–3.00 Å", "structure": {"cell_A": [[3.377, 0.0, 0.0], [0.0, 16.887, 0.0], [0.0, 0.0, 50.4]], "symbols": "Tm N Tm N Tm N Tm N Tm N Tm N Tm N Tm N Tm N Tm N Tm N Tm N Tm N Tm N Tm N Tm N Tm N Tm N Tm N Tm N Tm N Tm N Tm N Tm N Tm N Tm N Tm N Tm N Tm N Tm N Tm N Tm N Tm N Tm N Tm N Tm N Tm N Tm N Tm N Tm N Tm N Tm N Tm N Tm N Tm N Tm N Tm N Tm N Tm N Tm N P Mo P Mo P Mo P Mo P Mo P Mo P Mo P Mo P Mo P Mo P Mo P Mo P Mo P Mo P Mo P Mo P Mo P Mo P Mo P Mo P Mo P Mo P Mo P Mo", "substrate_atoms": 100, "positions_from_the_learned_potential_A": [[1.69, 1.69, 7.67], [3.37, 16.89, 7.73], [0.0, 16.89, 10.1], [1.69, 1.69, 10.08], [1.69, 1.69, 12.59], [0.0, 0.0, 12.59], [0.0, 0.0, 14.98], [1.69, 1.69, 14.98], [1.69, 1.69, 17.36], [0.0, 0.0, 17.36], [0.0, 0.0, 19.75], [1.69, 1.69, 19.75], [1.69, 1.69, 22.14], [0.0, 0.0, 22.14], [0.0, 0.0, 24.53], [1.69, 1.69, 24.53], [1.7, 1.67, 27.06], [0.01, 0.04, 26.96], [0.08, 16.74, 29.42], [1.75, 1.55, 29.52], [1.69, 5.06, 7.67], [3.37, 3.38, 7.73], [0.0, 3.38, 10.1], [1.69, 5.07, 10.08], [1.69, 5.07, 12.59], [-0.0, 3.38, 12.59], [-0.0, 3.38, 14.98], [1.69, 5.07, 14.98], [1.69, 5.07, 17.36], [-0.0, 3.38, 17.36], [-0.0, 3.38, 19.75], [1.69, 5.07, 19.75], [1.69, 5.07, 22.14], [-0.0, 3.38, 22.14], [-0.0, 3.38, 24.53], [1.69, 5.07, 24.53], [1.64, 5.07, 27.17], [3.35, 3.39, 27.16], [3.34, 3.23, 29.61], [1.49, 5.06, 29.72], [1.69, 8.44, 7.67], [3.37, 6.75, 7.73], [0.0, 6.75, 10.1], [1.69, 8.44, 10.08], [1.69, 8.44, 12.59], [-0.0, 6.76, 12.59], [-0.0, 6.76, 14.98], [1.69, 8.44, 14.98], [1.69, 8.44, 17.36], [-0.0, 6.76, 17.36], [-0.0, 6.76, 19.75], [1.69, 8.44, 19.75], [1.69, 8.44, 22.14], [-0.0, 6.76, 22.14], [-0.0, 6.76, 24.53], [1.69, 8.44, 24.53], [1.71, 8.47, 27.12], [3.35, 6.75, 27.2], [3.25, 6.8, 29.66], [1.82, 8.62, 29.62], [1.69, 11.82, 7.67], [3.37, 10.13, 7.73], [0.0, 10.13, 10.1], [1.69, 11.82, 10.08], [1.69, 11.82, 12.59], [-0.0, 10.13, 12.59], [-0.0, 10.13, 14.98], [1.69, 11.82, 14.98], [1.69, 11.82, 17.36], [-0.0, 10.13, 17.36], [-0.0, 10.13, 19.75], [1.69, 11.82, 19.75], [1.69, 11.82, 22.14], [-0.0, 10.13, 22.14], [-0.0, 10.13, 24.53], [1.69, 11.82, 24.53], [1.7, 11.82, 26.95], [0.02, 10.1, 27.01], [0.11, 10.3, 29.53], [1.69, 11.92, 29.19], [1.69, 15.2, 7.67], [3.37, 13.51, 7.73], [0.0, 13.51, 10.1], [1.69, 15.2, 10.08], [1.69, 15.2, 12.59], [-0.0, 13.51, 12.59], [-0.0, 13.51, 14.98], [1.69, 15.2, 14.98], [1.69, 15.2, 17.36], [-0.0, 13.51, 17.36], [-0.0, 13.51, 19.75], [1.69, 15.2, 19.75], [1.69, 15.2, 22.14], [-0.0, 13.51, 22.14], [-0.0, 13.51, 24.53], [1.69, 15.2, 24.53], [1.7, 15.19, 26.92], [0.0, 13.51, 26.9], [3.33, 13.54, 29.31], [1.71, 15.15, 29.14], [2.43, 16.45, 42.73], [2.43, 14.0, 42.22], [0.75, 14.61, 40.63], [2.43, 16.42, 40.25], [0.75, 0.14, 38.55], [0.74, 14.6, 38.18], [2.43, 15.2, 36.46], [0.75, 0.11, 36.1], [0.72, 13.36, 34.44], [2.39, 15.2, 34.03], [0.6, 15.88, 32.19], [2.27, 0.85, 32.04], [2.43, 8.01, 42.73], [2.43, 5.56, 42.22], [0.75, 6.17, 40.63], [2.43, 7.98, 40.25], [0.75, 8.58, 38.55], [0.74, 6.15, 38.18], [2.44, 6.75, 36.47], [0.75, 8.53, 36.11], [0.77, 4.93, 34.42], [2.44, 6.7, 34.04], [0.67, 7.37, 32.29], [2.29, 9.1, 32.02], [0.74, 3.79, 42.73], [0.75, 1.34, 42.22], [2.43, 1.94, 40.63], [0.75, 3.76, 40.25], [2.43, 4.36, 38.55], [2.43, 1.93, 38.18], [0.75, 2.53, 36.48], [2.44, 4.33, 36.12], [2.44, 0.71, 34.39], [0.78, 2.53, 34.05], [2.6, 3.23, 32.31], [0.99, 4.98, 31.98], [0.74, 12.23, 42.73], [0.75, 9.78, 42.22], [2.43, 10.39, 40.63], [0.75, 12.2, 40.25], [2.43, 12.8, 38.55], [2.43, 10.38, 38.18], [0.73, 10.96, 36.45], [2.41, 12.76, 36.12], [2.42, 9.14, 34.4], [0.73, 10.89, 34.01], [2.46, 11.56, 32.16], [0.78, 13.39, 32.18]], "relaxed_positions_A": [[1.69, 1.69, 7.67], [3.37, 16.89, 7.73], [0.0, 16.89, 10.1], [1.69, 1.69, 10.08], [1.69, 1.69, 12.59], [0.0, 0.0, 12.59], [0.0, 0.0, 14.98], [1.69, 1.69, 14.98], [1.69, 1.69, 17.36], [0.0, 0.0, 17.36], [0.0, 0.0, 19.75], [1.69, 1.69, 19.75], [1.69, 1.69, 22.14], [0.0, 0.0, 22.14], [0.0, 0.0, 24.53], [1.69, 1.69, 24.53], [1.7, 1.67, 26.92], [0.01, 0.03, 26.85], [0.08, 16.75, 29.19], [1.76, 1.53, 29.32], [1.69, 5.06, 7.67], [3.37, 3.38, 7.73], [0.0, 3.38, 10.1], [1.69, 5.07, 10.08], [1.69, 5.07, 12.59], [0.0, 3.38, 12.59], [0.0, 3.38, 14.98], [1.69, 5.07, 14.98], [1.69, 5.07, 17.36], [0.0, 3.38, 17.36], [0.0, 3.38, 19.75], [1.69, 5.07, 19.75], [1.69, 5.07, 22.14], [0.0, 3.38, 22.14], [0.0, 3.38, 24.53], [1.69, 5.07, 24.53], [1.65, 5.06, 27.03], [3.36, 3.38, 27.02], [3.31, 3.2, 29.38], [1.45, 5.03, 29.53], [1.69, 8.44, 7.67], [3.37, 6.75, 7.73], [0.0, 6.75, 10.1], [1.69, 8.44, 10.08], [1.69, 8.44, 12.59], [0.0, 6.76, 12.59], [0.0, 6.76, 14.98], [1.69, 8.44, 14.98], [1.69, 8.44, 17.36], [0.0, 6.76, 17.36], [0.0, 6.76, 19.75], [1.69, 8.44, 19.75], [1.69, 8.44, 22.14], [0.0, 6.76, 22.14], [0.0, 6.76, 24.53], [1.69, 8.44, 24.53], [1.72, 8.48, 26.98], [3.37, 6.76, 27.05], [3.38, 6.88, 29.4], [1.82, 8.58, 29.38], [1.69, 11.82, 7.67], [3.37, 10.13, 7.73], [0.0, 10.13, 10.1], [1.69, 11.82, 10.08], [1.69, 11.82, 12.59], [0.0, 10.13, 12.59], [0.0, 10.13, 14.98], [1.69, 11.82, 14.98], [1.69, 11.82, 17.36], [0.0, 10.13, 17.36], [0.0, 10.13, 19.75], [1.69, 11.82, 19.75], [1.69, 11.82, 22.14], [0.0, 10.13, 22.14], [0.0, 10.13, 24.53], [1.69, 11.82, 24.53], [1.69, 11.84, 26.88], [0.02, 10.13, 26.94], [0.11, 10.32, 29.34], [1.62, 11.98, 29.15], [1.69, 15.2, 7.67], [3.37, 13.51, 7.73], [0.0, 13.51, 10.1], [1.69, 15.2, 10.08], [1.69, 15.2, 12.59], [0.0, 13.51, 12.59], [0.0, 13.51, 14.98], [1.69, 15.2, 14.98], [1.69, 15.2, 17.36], [0.0, 13.51, 17.36], [0.0, 13.51, 19.75], [1.69, 15.2, 19.75], [1.69, 15.2, 22.14], [0.0, 13.51, 22.14], [0.0, 13.51, 24.53], [1.69, 15.2, 24.53], [1.68, 15.2, 26.81], [-0.02, 13.51, 26.82], [3.28, 13.6, 29.14], [1.72, 15.19, 29.0], [2.44, 16.42, 42.44], [2.44, 13.97, 41.94], [0.75, 14.58, 40.35], [2.44, 16.39, 39.97], [0.75, 0.11, 38.27], [0.75, 14.57, 37.9], [2.44, 15.15, 36.16], [0.77, 0.06, 35.81], [0.72, 13.28, 34.15], [2.39, 15.13, 33.69], [0.61, 15.77, 31.88], [2.22, 0.83, 31.7], [2.44, 7.98, 42.44], [2.44, 5.53, 41.94], [0.75, 6.14, 40.35], [2.44, 7.95, 39.97], [0.75, 8.55, 38.27], [0.75, 6.12, 37.9], [2.44, 6.71, 36.21], [0.75, 8.48, 35.85], [0.76, 4.87, 34.17], [2.41, 6.64, 33.78], [0.62, 7.28, 32.07], [2.25, 8.97, 31.71], [0.75, 3.76, 42.44], [0.75, 1.31, 41.94], [2.44, 1.91, 40.35], [0.75, 3.73, 39.97], [2.44, 4.33, 38.27], [2.44, 1.9, 37.9], [0.76, 2.48, 36.2], [2.44, 4.28, 35.85], [2.47, 0.64, 34.11], [0.83, 2.49, 33.76], [2.67, 3.2, 32.07], [1.07, 4.92, 31.65], [0.75, 12.2, 42.44], [0.75, 9.75, 41.94], [2.44, 10.36, 40.35], [0.75, 12.17, 39.97], [2.44, 12.77, 38.27], [2.44, 10.35, 37.9], [0.74, 10.92, 36.17], [2.42, 12.72, 35.83], [2.43, 9.06, 34.15], [0.76, 10.81, 33.75], [2.51, 11.42, 31.94], [0.87, 13.23, 31.85]], "largest_force_eV_per_A": 0.078}, "notes_on_the_results": {"warnings": ["The Fermi level has reached r²SCAN's own conduction band, whose carriers hold it back, so the barriers are less sure. The edges are read just behind the relaxed atoms.", "A negative barrier's size isn't reliable, since the edges were corrected after the charge had settled, and the k-mesh misses the band's extremum. It means that there is little or no barrier, and that the other is about the gap."]}, "run_times": ["structure search with the learned potential PET-MAD and D3 (148 atoms): 189 s on 16 vCPUs (AMD EPYC).", "r²SCAN+rVV10 potentials and edges of a bulk crystal in our DFT code (2 atoms): 4 s on 16 vCPUs (AMD EPYC).", "HSE06 band edges of a bulk crystal in our DFT code (2 atoms): 7 s on 16 vCPUs (AMD EPYC).", "r²SCAN+rVV10 relaxation of a slab in our DFT code, 3 runs (48 to 148 atoms): 135 to 1,271 s each on 16 vCPUs (Intel Xeon).", "r²SCAN+rVV10 single point of a slab in our DFT code, 3 runs (48 to 148 atoms): 37 to 439 s each on 16 vCPUs (Intel Xeon)."]}